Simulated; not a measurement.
{"property": "how strain changes a point defect's energies", "host": "β-Ga2O3", "formula": "Ga2O3", "defect": "Cl on a site of O paired with Li on a site of Ga", "symbol": "Cl_O–Li_Ga", "method": "Plane-wave PAW DFT, in a supercell of 170 sites with one k-point away from Γ, Gaussian smearing of 0.01 eV and no symmetry, at 0 K and without vibrations, dispersion or spin–orbit coupling. Each charge starts from its own lowest site, structure and spin, which a search of many sites, rebonded shapes and random moves had found in r²SCAN and HSE06, without strain and with an older build. HSE06 relaxed the atoms to 0.005 eV/Å without strain, and to 0.01 at each strain of the series. DD-r²SCAN and r²SCAN each moved the atoms again, without strain. Each method has its own lattice and elastic constants, and its cutoff's middle is 510 eV in HSE06, 570 eV in DD-r²SCAN and 570 eV in r²SCAN. DD-r²SCAN is a dielectric-dependent global hybrid on r²SCAN, whose 26.5% of exact exchange is the inverse of r²SCAN's optical permittivity. G₀W₀ gives only the slope of the host's gap, on r²SCAN's orbitals and lattice and among 4×2×2 k-points, and warned that its gap or screening isn't converged. Each relaxed cell was searched for lower electronic states, with an open shell's net spin held. A strained one starts from the unstrained structure and magnetic order, so another form may come lower under strain. Dipoles come from the stress less the perfect supercell's, averaged over the defect's own symmetry. Charged formation energies have Kumagai and Oba's correction, with r²SCAN's static permittivity and its slope in the strain. Their dipoles take the band edge's own slope, in place of the program's estimated offset.", "known_error": "Against measurements, and as a share of their mean size, HSE06 missed the volumes of 12 dopants in Si, Ge, GaAs and diamond by 20% on average, the pressure shifts of 16 levels in Si, Ge, GaAs and InP by 19%, and the traceless dipoles of 6 defects in Si and diamond by 26%, with every clear sign right. Most of those levels' shifts are largely the band's own. No other host was checked, and so no oxide or nitride.", "definitions": "Strain and stress are positive in tension. The conventional cell's a lies along x and its b in the plane of x and y, and tensors are listed as xx, yy, zz, yz, xz and xy. The elastic dipole is minus the formation energy's slope in the strain, with the atoms' chemical potentials fixed. The relaxation volume is that energy's slope in the pressure, where 1 Å³ is 6.24 meV/GPa. It's the crystal's change of volume at a fixed number of sites. An atom's listed neighbours are only its nearest, and may leave out bonds that are over about a tenth longer. A charged defect's values depend on where its electrons go, and have the Fermi level tied to the valence band's top unless they name the conduction band. Where a strain splits either edge, dipoles and slopes take its mean, while the series takes the highest valence state and the lowest conduction one. Under biaxial strain the crystal is a film on the named plane with a free face, and under uniaxial stress a bar along the named direction with free sides, both by linear elasticity. The values hold only for the printed form and its copies under the host's symmetry. Any form on an unlike site or along an unlike bond wasn't strained, though it can lie close in energy and have slopes of the other sign.", "notes": ["By the search it can also take the charge +2, at which it wasn't strained.", "All the methods share a supercell and k-point that needn't have the host's symmetry. Where an unpaired electron has nearly equal orbitals to choose from, that can pick one or turn the dipole."], "host_crystal": {"space_group": "C2/m", "a_b_c_Å": {"HSE06": [12.279, 3.042, 5.808], "DD-r²SCAN": [12.163, 3.017, 5.77], "r²SCAN": [12.256, 3.04, 5.809]}, "β_in_HSE06_degrees": 103.8, "volume_per_atom_Å3": {"HSE06": 10.53, "DD-r²SCAN": 10.28, "r²SCAN": 10.51}, "bulk_modulus_GPa": {"HSE06": 181, "DD-r²SCAN": 197, "r²SCAN": 181}, "elastic_constants_in_HSE06_GPa": {"C11": 246, "C12": 127, "C13": 135, "C15": -19, "C22": 357, "C23": 81, "C25": 14, "C33": 358, "C35": 8, "C44": 52, "C46": 18, "C55": 76, "C66": 99}, "band_gap_eV": {"HSE06": 4.19, "DD-r²SCAN": 5.74, "r²SCAN": 3.02}, "gap_under_pressure_meV_per_GPa": {"HSE06": 46.3, "DD-r²SCAN": 44.7, "r²SCAN": 45.0, "G₀W₀": 53.8}, "dipole_to_add_per_unit_charge_for_the_conduction_band_in_HSE06_eV": [8.4, 7.8, 9.0, 0.0, -0.6, 0.0]}, "states": [{"charge": 1, "net_spin_μB": 2, "structure_in_HSE06": {"point_group_within_0.04_Å": "m", "in_words": "One Li has 3 O at 1.78 to 1.85 Å and 1 Cl at 2.25 Å, and lies 0.66 Å from a site of Ga, which in the perfect crystal has 4 neighbours at a mean 1.84 Å. One Cl has 1 Li at 2.25 Å and 2 Ga at 2.35 Å, and lies 0.34 Å from a site of O, which in the perfect crystal has 3 neighbours at a mean 1.91 Å. The largest moments, in μB, are 0.74 on O and 0.74 on O.", "nearest_atoms_Å": ["Li -0.38 0.00 -1.06", "Cl 0.36 0.00 1.06", "O 1.22 -0.01 -1.85", "O -1.28 1.60 -0.89", "O -1.27 -1.60 -0.89", "Ga -0.18 1.64 2.66", "Ga -0.18 -1.64 2.66"]}, "Bader_charges_and_volumes_in_HSE06": "Li +0.88 e and 2.7 Å³; Cl -0.66 e and 20.9 Å³; the perfect host's Ga +2.01 e and 7.7 Å³; the perfect host's O -1.34 e and 12.4 Å³", "elastic_dipole_eV": {"HSE06": [14.6, 12.7, 8.1, 0.0, 0.8, 0.0], "DD-r²SCAN": [15.0, 13.1, 10.1, 0.0, 0.6, 0.0], "r²SCAN": [13.7, 12.6, 7.6, 0.0, 1.0, 0.0]}, "relaxation_volume_Å3": {"HSE06": 10.9, "DD-r²SCAN": 10.7, "r²SCAN": 10.4}, "relaxation_volume_with_the_Fermi_level_at_the_conduction_band_Å3": {"HSE06": 18.3, "DD-r²SCAN": 17.8, "r²SCAN": 17.7}, "slopes_of_the_formation_energy": {"meV_per_%_of_biaxial_strain": {"(0 0 1)": {"HSE06": -224, "DD-r²SCAN": -218, "r²SCAN": -217}}, "meV_per_%_of_strain_under_uniaxial_stress": {"[1 0 0]": {"HSE06": -85, "DD-r²SCAN": -81, "r²SCAN": -79}}}}, {"charge": 0, "net_spin_μB": 1, "structure_in_HSE06": {"point_group_within_0.04_Å": "1", "in_words": "One Li has 3 O at 1.78 to 1.89 Å and 1 Cl at 2.27 Å, and lies 0.64 Å from a site of Ga, which in the perfect crystal has 4 neighbours at a mean 1.84 Å. One Cl has 1 Li at 2.27 Å and 2 Ga at 2.33 to 2.35 Å, and lies 0.34 Å from a site of O, which in the perfect crystal has 3 neighbours at a mean 1.91 Å. The largest moments, in μB, are 0.75 on O.", "nearest_atoms_Å": ["Li -0.41 -0.06 -1.06", "Cl 0.40 0.06 1.06", "O -1.34 -1.55 -0.79", "O 1.20 0.04 -1.88", "O -1.26 1.62 -0.91", "Ga -0.17 1.68 2.63", "Ga -0.18 -1.61 2.60"]}, "Bader_charges_and_volumes_in_HSE06": "Li +0.88 e and 2.7 Å³; Cl -0.66 e and 20.7 Å³", "elastic_dipole_eV": {"HSE06": [10.7, 11.0, 9.2, -0.1, 0.2, 0.4], "DD-r²SCAN": [11.3, 11.5, 10.5, 0.1, 0.1, 0.4], "r²SCAN": [10.6, 11.1, 8.7, -0.2, 0.3, 0.3]}, "relaxation_volume_Å3": {"HSE06": 9.2, "DD-r²SCAN": 9.1, "r²SCAN": 9.1}, "slopes_of_the_formation_energy": {"meV_per_%_of_biaxial_strain": {"(0 0 1)": {"HSE06": -161, "DD-r²SCAN": -162, "r²SCAN": -162}}, "meV_per_%_of_strain_under_uniaxial_stress": {"[1 0 0]": {"HSE06": -46, "DD-r²SCAN": -46, "r²SCAN": -46}}}}, {"charge": -1, "net_spin_μB": 0, "structure_in_HSE06": {"point_group_within_0.1_Å": "m", "in_words": "One Li has 3 O at 1.81 to 1.86 Å and 1 Cl at 2.29 Å, and lies 0.61 Å from a site of Ga, which in the perfect crystal has 4 neighbours at a mean 1.84 Å. One Cl has 1 Li at 2.29 Å and 2 Ga at 2.32 to 2.33 Å, and lies 0.34 Å from a site of O, which in the perfect crystal has 3 neighbours at a mean 1.91 Å.", "nearest_atoms_Å": ["Li -0.46 0.00 -1.05", "Cl 0.45 0.00 1.05", "O -1.32 1.58 -0.82", "O -1.32 -1.57 -0.82", "O 1.19 0.01 -1.91", "Ga -0.16 1.65 2.57", "Ga -0.16 -1.65 2.58"]}, "Bader_charges_and_volumes_in_HSE06": "Li +0.88 e and 2.7 Å³; Cl -0.66 e and 20.5 Å³", "elastic_dipole_eV": {"HSE06": [7.3, 9.8, 10.7, 0.0, -0.5, 0.0], "DD-r²SCAN": [8.0, 10.3, 11.3, 0.0, -0.4, 0.0], "r²SCAN": [7.8, 10.0, 10.4, 0.0, -0.3, 0.0]}, "relaxation_volume_Å3": {"HSE06": 7.9, "DD-r²SCAN": 7.7, "r²SCAN": 8.1}, "relaxation_volume_with_the_Fermi_level_at_the_conduction_band_Å3": {"HSE06": 0.5, "DD-r²SCAN": 0.6, "r²SCAN": 0.9}, "slopes_of_the_formation_energy": {"meV_per_%_of_biaxial_strain": {"(0 0 1)": {"HSE06": -105, "DD-r²SCAN": -112, "r²SCAN": -113}}, "meV_per_%_of_strain_under_uniaxial_stress": {"[1 0 0]": {"HSE06": -8, "DD-r²SCAN": -12, "r²SCAN": -14}}}}], "levels": [{"transition": "(+1/0)", "above_the_valence_band_eV": {"HSE06": 1.04, "DD-r²SCAN": 1.78, "r²SCAN": 0.31}, "growth_of_its_distance_from_the_valence_band_meV_per_GPa": {"HSE06": -11, "DD-r²SCAN": -10, "r²SCAN": -9}, "growth_of_its_distance_from_the_conduction_band_meV_per_GPa": {"HSE06": 57, "DD-r²SCAN": 55, "r²SCAN": 54}}, {"transition": "(0/-1)", "above_the_valence_band_eV": {"HSE06": 1.33, "DD-r²SCAN": 2.09, "r²SCAN": 0.58}, "growth_of_its_distance_from_the_valence_band_meV_per_GPa": {"HSE06": -8, "DD-r²SCAN": -8, "r²SCAN": -6}, "growth_of_its_distance_from_the_conduction_band_meV_per_GPa": {"HSE06": 54, "DD-r²SCAN": 53, "r²SCAN": 51}}], "agreement_of_the_methods": "Each of the defect's volumes and slopes has 3 methods. Of the 15 that aren't close to zero, they agree on every sign, and their range is a median 6% of the largest size. They agree on the order of the charges' volumes.", "series_in_HSE06": {"hydrostatic_pressure": {"volume_change_%": [-1.5, 0.0, 1.5], "pressure_GPa": [2.8, 0.0, -2.63], "band_gap_eV": [4.316, 4.19, 4.065], "charge_+1": {"change_in_formation_energy_meV": [183, 0, -184], "the_same_at_the_conduction_band_meV": [309, 0, -310], "mean_distance_from_Li_to_its_3_nearest_O_Å": [1.808, 1.823, 1.839], "mean_distance_from_Cl_to_its_1_nearest_Li_Å": [2.241, 2.25, 2.262]}, "charge_0": {"change_in_formation_energy_meV": [155, 0, -157], "mean_distance_from_Li_to_its_3_nearest_O_Å": [1.811, 1.826, 1.843], "mean_distance_from_Cl_to_its_1_nearest_Li_Å": [2.261, 2.272, 2.285]}, "charge_-1": {"change_in_formation_energy_meV": [132, 0, -135], "mean_distance_from_Li_to_its_3_nearest_O_Å": [1.811, 1.827, 1.843], "mean_distance_from_Cl_to_its_1_nearest_Li_Å": [2.278, 2.288, 2.302]}, "(+1/0)_above_the_valence_band_eV": [1.015, 1.043, 1.071], "(0/-1)_above_the_valence_band_eV": [1.306, 1.329, 1.35]}, "biaxial_strain_on_(0 0 1)": {"strain_%": [-2.0, -1.0, 0.0, 1.0, 2.0], "stress_GPa": [-7.17, -3.62, 0.0, 3.62, 7.17], "volume_change_per_unit_strain": 1.39, "band_gap_eV": [4.386, 4.293, 4.19, 4.038, 3.861], "rise_of_the_valence_top_beyond_its_mean_slope_meV": [-2, -1, 0, 41, 98], "charge_+1": {"change_in_formation_energy_meV": [414, 216, 0, -190, -377], "the_same_at_the_conduction_band_meV": [609, 319, 0, -342, -706], "mean_distance_from_Li_to_its_3_nearest_O_Å": [1.783, 1.802, 1.823, 1.847, 1.873], "mean_distance_from_Cl_to_its_1_nearest_Li_Å": [2.293, 2.265, 2.25, 2.243, 2.238]}, "charge_0": {"change_in_formation_energy_meV": [303, 156, 0, -167, -345], "mean_distance_from_Li_to_its_3_nearest_O_Å": [1.783, 1.803, 1.826, 1.852, 1.88], "mean_distance_from_Cl_to_its_1_nearest_Li_Å": [2.298, 2.282, 2.272, 2.264, 2.258]}, "charge_-1": {"change_in_formation_energy_meV": [201, 102, 0, -150, -325], "mean_distance_from_Li_to_its_3_nearest_O_Å": [1.78, 1.803, 1.827, 1.853, 1.881], "mean_distance_from_Cl_to_its_1_nearest_Li_Å": [2.311, 2.299, 2.288, 2.28, 2.274]}, "(+1/0)_above_the_valence_band_eV": [0.933, 0.984, 1.043, 1.066, 1.075], "(0/-1)_above_the_valence_band_eV": [1.227, 1.274, 1.329, 1.346, 1.349]}, "uniaxial_stress_along_[1 0 0]": {"strain_%": [-1.0, 0.0, 1.0], "stress_GPa": [-1.6, 0.0, 1.59], "volume_change_per_unit_strain": 0.39, "band_gap_eV": [4.221, 4.19, 4.157], "charge_+1": {"change_in_formation_energy_meV": [83, 0, -85], "the_same_at_the_conduction_band_meV": [114, 0, -118], "mean_distance_from_Li_to_its_3_nearest_O_Å": [1.819, 1.823, 1.829], "mean_distance_from_Cl_to_its_1_nearest_Li_Å": [2.249, 2.25, 2.253]}, "charge_0": {"change_in_formation_energy_meV": [44, 0, -47], "mean_distance_from_Li_to_its_3_nearest_O_Å": [1.821, 1.826, 1.832], "mean_distance_from_Cl_to_its_1_nearest_Li_Å": [2.272, 2.272, 2.273]}, "charge_-1": {"change_in_formation_energy_meV": [8, 0, -12], "mean_distance_from_Li_to_its_3_nearest_O_Å": [1.821, 1.827, 1.833], "mean_distance_from_Cl_to_its_1_nearest_Li_Å": [2.29, 2.288, 2.288]}, "(+1/0)_above_the_valence_band_eV": [1.005, 1.043, 1.081], "(0/-1)_above_the_valence_band_eV": [1.293, 1.329, 1.364]}}, "run_times": ["HSE06 relaxation and search for lower states of the perfect supercell, in the DFT code (170 atoms): 29 s on one H200.", "HSE06 relaxation and search for lower states, in the DFT code, 3 runs (170 atoms): 32 to 39 s each on one H100.", "HSE06 relaxations and searches for lower states under strain of the perfect supercell, in the DFT code, 2 runs (170 atoms): 53 to 57 s each on one H200.", "HSE06 relaxations and searches for lower states under strain of the perfect supercell, in the DFT code (170 atoms): 91 s on one H100.", "HSE06 relaxations and searches for lower states under strain, in the DFT code, 3 runs (170 atoms): 199 to 242 s each on one H100.", "DD-r²SCAN relaxation and search for lower states of the perfect supercell, in the DFT code (170 atoms): 42 s on one H200.", "DD-r²SCAN relaxation and search for lower states, in the DFT code, 3 runs (170 atoms): 42 to 57 s each on one H100.", "r²SCAN relaxation and search for lower states of the perfect supercell, in the DFT code (170 atoms): 139 s on 8 vCPUs (AMD EPYC).", "r²SCAN relaxation and search for lower states, in the DFT code, 3 runs (170 atoms): 190 to 952 s each on 8 vCPUs (Intel Xeon)."]}